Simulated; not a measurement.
{"title": "Diffusion of Cr through ZrC, as an interstitial", "series": ["Cr in conducting carbides, between the sites", "Guests in ZrC, between the sites"], "method": "Plane-wave PAW DFT in our DFT code, in a neutral periodic cell of the ideal crystal, of fixed size, at 0 K, with no zero-point energy or spin–orbit coupling. The learned potential PET-OMat-S 1.0 proposed starting structures, and gives none of the values. r²SCAN relaxed them with quicker settings: a 2×2×2 k-mesh, a smearing of 0.2 eV, coarser grids, larger cores for a host's late metals, and plane waves that fade out around 390 eV. r²SCAN's energies are single points at those structures, on a 5×5×5 mesh (interpolated from a coarser one) with that cutoff at 510 eV and a search for lower electronic and magnetic states, and are extrapolated from a smearing of 0.1 eV to none. PBEsol, RPBE and optB86b-vdW gave single points on the coarse mesh, with spin only where r²SCAN has moments and with those structures stretched to each one's own lattice, and take r²SCAN's correction for the mesh.", "search": "The potential found 7 forms and tried 16 paths between them. r²SCAN then made 11 relaxations, screened the saddles that could matter by single points, and made 1 climbing-image elastic band, from bent starts. No saddle's vibrations were calculated. The search lets the guest push out a host atom that stays near, but adds no other defect to the ideal crystal. This is diffusion through the perfect lattice, while in a real film grain boundaries are often much faster.", "definitions": "The migration barrier is the highest saddle of the lowest path found on which the guest can travel without end, over the defect's lowest form. The highest saddle over the guest's own element is the solution energy plus the barrier. The guest comes from body-centred cubic Cr, begun antiferromagnetic, whose atoms' moments, in μB, are 2.5 in r²SCAN, 0.0 in PBEsol, 1.4 in RPBE and 0.8 in optB86b-vdW. The host's formation energy takes its carbon from diamond. A relaxation volume is by how much the defect would swell a free crystal, and directions are on the conventional cell's three axes.", "known_errors": "Interstitials' barriers in compounds haven't been checked against measurements. In tests, a final mesh 1.6 times as dense moved 9 barriers by 0.01 eV on average (0.4% of their size, and 0.03 eV at most), and 21 vacancies' formation energies by 0.03 eV on average (1.4% of their size, and 0.13 eV at most). Cells of twice the size moved 14 barriers by 0.09 eV on average (3.0% of their size, and 0.39 eV at most), and 12 vacancies' formation energies by 0.07 eV on average (2.3% of their size, and 0.29 eV at most). VASP in our DFT code's place moved 7 barriers by 0.01 eV on average (0.3% of their size, and 0.02 eV at most), and 4 vacancies' formation energies by 0.01 eV on average (0.3% of their size, and 0.02 eV at most). The search can miss a lower path or form. Of 53 routes that a test searched again, twice as hard and with other potentials, 4 ended with a saddle or a resting form over 0.1 eV lower, and 2 with one that much higher, by up to 23% of the barrier. ", "host": {"name": "ZrC", "structure": "rock salt", "space_group": "Fm-3m (225)", "r²SCAN lattice constants, Å": [4.712, 4.712, 4.712], "r²SCAN bulk modulus, GPa": 230, "supercell": "128 sites, at least 13.33 Å from their images", "formation energy, eV per atom": {"r²SCAN": -1.06, "PBEsol": -0.93, "RPBE": -0.92, "optB86b-vdW": -0.99}, "r²SCAN mean Bader charges, e": {"Zr": 2.0, "C": -2.0}, "r²SCAN chemical potentials, in eV from the pure elements'": {"Zr-rich (where C vacancies cost nothing)": {"Zr": -0.98, "C": -1.14}, "C-rich": {"Zr": -2.13, "C": 0.0}}}, "values": {"migration barrier, eV": {"r²SCAN": 1.48, "PBEsol": 1.18, "RPBE": 1.27, "optB86b-vdW": 1.2}, "solution energy, eV": {"r²SCAN": 6.13, "PBEsol": 6.16, "RPBE": 5.88, "optB86b-vdW": 6.11}, "highest saddle over the guest's own element, eV": {"r²SCAN": 7.6, "PBEsol": 7.34, "RPBE": 7.15, "optB86b-vdW": 7.32}, "directions": "That barrier is for travel in all three dimensions.", "agreement": "r²SCAN, PBEsol, RPBE and optB86b-vdW put the migration barrier from 1.18 to 1.48 eV, a spread of 20% of r²SCAN's value."}, "rates": {"about": "Each is log₁₀ of a rate in s⁻¹, as ν exp(−E/kT) with that functional's energy. ν is 5.1 THz, the frequency in a sine-shaped well of the limiting hop's r²SCAN height, length and mass. That leaves out the entropy and the number of equivalent hops, which can add two or more decades, and an error of 0.1 eV is 0.75 decades at 400 °C.", "one interstitial's passages over the highest saddle": {"100 °C": {"r²SCAN": -7.2, "PBEsol": -3.3, "RPBE": -4.4, "optB86b-vdW": -3.5}, "400 °C": {"r²SCAN": 1.7, "PBEsol": 3.9, "RPBE": 3.2, "optB86b-vdW": 3.7}, "800 °C": {"r²SCAN": 5.8, "PBEsol": 7.2, "RPBE": 6.8, "optB86b-vdW": 7.1}}}, "the lowest form, in r²SCAN": {"form": "The guest lies off the sites, 2.03 Å from the nearest.", "guest's nearest atoms' distances, Å": {"C": [1.9, 1.9, 1.9, 1.9], "Zr": [2.42, 2.42, 2.42, 2.42]}, "guest's Bader charge, e": 0.93, "guest's Bader volume, Å³": 7.7, "guest's moment, μB": 0.0, "relaxation volume, Å³": 19.6, "atoms around the guest (x y z from it, Å)": "C -1.10 1.09 1.09; C 1.09 -1.10 1.09; C 1.09 1.09 -1.10; C -1.10 -1.10 -1.10; Zr -1.40 1.38 -1.40; Zr -1.40 -1.40 1.38; Zr 1.38 -1.40 -1.40; Zr 1.40 1.40 1.40"}, "the highest saddle, in r²SCAN": {"on a hop in which": "the guest moves 2.37 Å", "guest's nearest atoms' distances, Å": {"C": [1.84, 1.84], "Zr": [2.1, 2.35]}, "guest's Bader charge, e": 0.77, "guest's Bader volume, Å³": 9.0, "guest's moment, μB": 0.0, "relaxation volume, Å³": 18.9, "atoms around the guest (x y z from it, Å)": "C -0.88 -1.62 0.00; C 1.62 0.88 0.00; Zr -1.48 1.48 0.00; Zr 1.66 -1.66 0.00; C -0.85 0.85 2.11; C -0.85 0.85 -2.11; Zr -0.90 -1.49 2.36; Zr 1.49 0.90 -2.36; Zr 1.50 0.90 2.36; Zr -0.90 -1.49 -2.36; C 1.50 -1.50 2.36; C 1.50 -1.50 -2.36"}, "path": {"about": "Energies here are r²SCAN's with the quicker settings, over form A, which is the lowest with the final ones. These hops can be repeated without end, and each round advances the guest by 1.67 Å along [0 1 -1] on average.", "forms": {"A": {"energy, eV": 0.0, "form": "The guest lies off the sites, 2.03 Å from the nearest."}}, "hops": [{"from": "A", "to": "A", "in which": "the guest moves 2.37 Å", "top, eV": 1.57}]}, "run_times": ["r²SCAN relaxation of the perfect supercell, in our DFT code (128 atoms): 56 s on 16 vCPUs (AMD EPYC).", "r²SCAN single points at the full cutoff, on the fine mesh with a search for lower electronic states, and on the coarse mesh, in our DFT code (128 atoms): 635 s on 16 vCPUs (AMD EPYC).", "single points in PBEsol, RPBE, optB86b-vdW, in our DFT code (128 atoms): 146 s on 8 vCPUs (AMD EPYC).", "relaxations of a reference crystal or molecule in each functional, in our DFT code, 8 runs (2 to 8 atoms): 5 to 37 s each on 8 vCPUs (AMD EPYC).", "a search for forms and paths with the learned potential PET-OMat-S 1.0, which only proposes structures (129 atoms): 632 s on 8 vCPUs (AMD EPYC).", "a stretch of the search for the lowest path, which is many r²SCAN relaxations and elastic bands, in our DFT code (129 atoms): 80 s on one H100.", "r²SCAN single points at the full cutoff, on the fine mesh with a search for lower electronic states, and on the coarse mesh, in our DFT code, 2 runs (129 atoms): 45 to 46 s each on one H100.", "single points in PBEsol, RPBE, optB86b-vdW, in our DFT code (129 atoms): 16 s on one H100."]}